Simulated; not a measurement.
{"material": "Pm-3m YPt₃(110) on Cm InGa₃N₄(010) [wurtzite (11-20)]", "family": "metals on semiconductors and insulators", "design": {"substrate": "InGa3N4", "film": "YPt3", "fit": 1}, "method": "One abrupt interface between two stoichiometric slabs in vacuum, at 0 K, with the film strained to the substrate. Indices are on the axes of each space group's standard setting. Each crystal was relaxed beforehand in r²SCAN+rVV10 in VASP. The learned potential PET-MAD ranked its faces and endings, and with D3 chose the arrangement, and but for magnetic metals and some other magnets set the film's thinning and inner displacements and each slab's far face, which DFT holds as they are. r²SCAN+rVV10 in our DFT code (PAW, 480 eV, dipole correction) relaxed up to 6 Å on each side of the interface, and the same atoms of each slab alone, for up to three pairs of endings. The values are those of the pair with the highest work of separation less the cost of its two cuts, which is the potential's less what the bare slabs gain in DFT. Band edges are those of the unstrained bulk crystals in HSE06, plus any spin–orbit shift from r²SCAN in VASP, lined up by the atoms' potentials in each slab's middle, and followed to the interface along any field there.", "check_against_measurements": {"summary": "The barriers were compared with published measurements on 249 pairs, whatever face was measured and with a pair's two barriers related by its measured gap, and were 0.45 eV off for electrons and 0.53 for holes (root mean square), with the largest misses on wide gaps. Their differences between two substrates under one metal beat predicting none, though for electrons only narrowly without the gaps of over 5 eV, but those between two metals on one substrate didn't: they were 0.44 eV off against 0.38, though 70% of those measured at 0.2 eV or more had the right sign. The works were compared with those of 62 pairs, mostly from liquid drops on ceramics or glass and then raised by 28% (the median by which the solid metals' calculated surface energies exceed their liquids' measured surface tensions), and were 0.76 J/m² too high on average, most of all on nitrides, SiC and diamond, and their differences were worse than predicting none (1.04 against 0.54 J/m²). The dipole is unchecked. Where two metals' barriers were calculated to differ by 0.65 eV or more, the measured difference was typically a third of that, so a ranking of metals is the calculation's, and may not hold in real contacts. The 25 electron barriers that were calculated at 0.6 eV or less, with 1.5 eV or more for holes, were 0.5 eV too low on average. About a fifth of the library was added after this comparison: most of its magnets, ordered alloys and semimetals, every crystal of over 24 atoms, and those with Pr, Nd or a noble gas. Eleven electron barriers with those metals, seven of them Cr's, were then 0.77 eV off, or 0.43 without Cr on BN, which was 2.2 eV too low. Three more were stopped unfinished.", "properties": {"electron barrier": {"bar": "missed, with an error in a change of substrate of 0.63 eV, against a bar of 0.40 and 1.31 for predicting no change", "least_change_taken_as_resolved": "0.65 eV"}, "hole barrier": {"bar": "missed, with an error in a change of substrate of 0.80 eV, against a bar of 0.40 and 1.71 for predicting no change", "least_change_taken_as_resolved": "0.8 eV"}}, "failed": {"a barrier's change between two metals on one substrate": "an error of 0.44 eV, against a bar of 0.40 and 0.38 for predicting no change", "work of separation": "an error in a change of 1.04 J/m², against a bar of 0.45 and 0.54 for predicting no change"}}, "known_limit": "Against measurements of liquid metals on crystals with a gap, this method's works of separation did worse than predicting no change. They are those of ideal, clean faces, and can be many times the measured ones, above all on diamond, SiC and nitrides. Our DFT code often warns that a k-mesh, which is shifted off Γ, lacks the crystal's symmetry. For 107 bulk crystals with that warning, the HSE06 gaps were within 0.1 eV of VASP's. Its effect on the slabs is untested.", "warnings": ["InGa₃N₄ is a small ordered cell, which stands for a crystal whose mixed atoms are usually disordered. Its gap and band edges may differ from a random one's by a few tenths of an eV.", "Nothing tests how far the two crystals would react in time, or whether this interface could be grown. Other faces, endings or oxygen contents can give very different values."], "substrate": {"formula": "InGa3N4", "space_group": "Cm", "lattice_lengths_A": [12.058, 3.263, 5.677], "face": "(010)", "cells_in_the_ending": 1, "outer_planes_before_relaxing": "InGa₃N₄, InGa₃N₄ at 1.6 Å", "on_the_relaxed_bare_face": "each element's outermost atom lies at a depth of 0.0 Å for N, 0.1 Å for In and 0.4 Å for Ga", "hse06_gap_eV": 2.19, "r2scan_rvv10_gap_without_spin_orbit_coupling_eV": 1.36, "spin_orbit_coupling_included": true, "bare_ionisation_energy_eV": 6.17, "bare_electron_affinity_eV": 3.99}, "film": {"formula": "YPt3", "space_group": "Pm-3m", "lattice_lengths_A": [4.088, 4.088, 4.088], "face": "(110)", "cells_in_the_ending": 1, "outer_planes_before_relaxing": "Pt₂, YPt at 1.4 Å, Pt₂ at 2.9 Å", "on_the_relaxed_bare_face": "each element's outermost atom lies at a depth of 0.0 Å for Pt and 1.2 Å for Y", "note": "The lattice lengths are the unstrained crystal's, and the bare levels the strained film's.", "bare_work_function_eV": 4.88}, "fit": "5 cells of YPt₃(110) on 2 of InGa₃N₄(010), with [1-10] along [001], in 121.1 Å² and 304 atoms; the film is strained by +4.4% and −1.8% in the plane and −0.9% along its normal", "values": {"electron_barrier_eV": 0.64, "hole_barrier_eV": 1.55, "work_of_separation_J_per_m2": 2.43, "shortest_distance_across_A": 2.03, "interface_dipole_eV": 0.25}, "standard_errors": {}, "definitions": {"electron_barrier_eV": "The substrate's conduction edge less the Fermi level.", "hole_barrier_eV": "The Fermi level less the substrate's valence edge.", "work_of_separation_J_per_m2": "The energy to part the interface into two relaxed slabs, with the film still strained.", "shortest_distance_across_A": "The shortest distance between an atom of the substrate and one of the film.", "interface_dipole_eV": "How far joining raises the film's levels against the substrate's, from where a common vacuum level puts them."}, "search": ["the learned potential PET-MAD, with D3's dispersion, relaxed 32 placings of 3 pairs of endings, and has a work of separation of 2.47 J/m² for this one", "InGa₃N₄ ends, before relaxing and in one cell of its face, in InGa₃N₄, InGa₃N₄ at 1.6 Å", "YPt₃ ends, before relaxing and in one cell of its face, in Pt₂, YPt at 1.4 Å, Pt₂ at 2.9 Å", "InGa₃N₄'s indices are on its ordered cell's axes, and its (010) is the (11-20) face of its parent wurtzite"], "other_endings": ["in the same DFT with YPt₃ ending in Pt, YPt at 1.4 Å, Pt₂ at 2.9 Å (the cut goes through a plane of Pt₂, and leaves it partly filled, with Pt), which ranks 0.09 J/m² behind: electron barrier 0.71 eV, hole barrier 1.48 eV, dipole −0.26 eV and work of separation 2.42 J/m², with a bare work function of 4.44 eV for YPt₃ and Pt–N nearest across (its joined cell's furthest atom, of Pt, moved 1.84 Å; less sure, for a rearranged joined cell and a rearranged bare slab)", "in the same DFT with YPt₃ ending in YPt, Pt₂ at 1.4 Å, YPt at 2.9 Å, which ranks 0.59 J/m² behind: electron barrier 0.47 eV, hole barrier 1.72 eV, dipole −1.21 eV and work of separation 1.84 J/m², with a bare work function of 3.25 eV for YPt₃ and Y–N nearest across (its joined cell's furthest atom, of Y, moved 2.79 Å; less sure, for a rearranged joined cell)"], "bonding": "shortest distance across 2.03 Å (Pt–N, the film's atom first); contacts within 1.17 times their covalent radii and 0.7 Å of both atoms' shortest: Pt–N 5.0 per nm² at 2.03–2.24 Å, Pt–Ga 5.0 per nm² at 2.41–2.61 Å, Pt–In 2.5 per nm² at 2.53–2.77 Å, Y–N 0.8 per nm² at 2.94 Å, Y–In 0.8 per nm² at 3.21 Å", "structure": {"cell_A": [[5.677, 0.0, 0.0], [0.103, 21.331, 0.0], [0.0, 0.0, 48.0]], "symbols": "In Ga Ga Ga N N N N In Ga Ga Ga N N N N In Ga Ga Ga N N N N In Ga Ga Ga N N N N In Ga Ga Ga N N N N In Ga Ga Ga N N N N In Ga Ga Ga N N N N In Ga Ga Ga N N N N In Ga Ga Ga N N N N In Ga Ga Ga N N N N In Ga Ga Ga N N N N In Ga Ga Ga N N N N In Ga Ga Ga N N N N In Ga Ga Ga N N N N In Ga Ga Ga N N N N In Ga Ga Ga N N N N In Ga Ga Ga N N N N In Ga Ga Ga N N N N In Ga Ga Ga N N N N In Ga Ga Ga N N N N In Ga Ga Ga N N N N In Ga Ga Ga N N N N In Ga Ga Ga N N N N In Ga Ga Ga N N N N In Ga Ga Ga N N N N In Ga Ga Ga N N N N In Ga Ga Ga N N N N In Ga Ga Ga N N N N Y Pt Pt Pt Y Pt Pt Pt Y Pt Pt Pt Y Pt Pt Pt Y Pt Pt Pt Y Pt Pt Pt Y Pt Pt Pt Y Pt Pt Pt Y Pt Pt Pt Y Pt Pt Pt Y Pt Pt Pt Y Pt Pt Pt Y Pt Pt Pt Y Pt Pt Pt Y Pt Pt Pt Y Pt Pt Pt Y Pt Pt Pt Y Pt Pt Pt Y Pt Pt Pt Y Pt Pt Pt", "substrate_atoms": 224, "positions_from_the_learned_potential_A": [[2.76, 5.26, 7.57], [1.18, 2.55, 7.87], [2.69, 21.25, 7.84], [1.16, 7.87, 7.92], [2.9, 3.23, 7.63], [0.99, 0.77, 7.42], [2.8, 8.75, 7.76], [0.87, 6.09, 7.57], [5.63, 0.02, 9.09], [3.83, 8.04, 9.23], [5.7, 5.36, 9.16], [3.82, 2.66, 9.21], [5.69, 8.57, 9.28], [3.92, 6.1, 9.12], [0.02, 3.35, 9.22], [3.65, 0.7, 9.23], [2.88, 5.35, 10.82], [0.97, 2.7, 10.89], [2.79, 0.01, 10.87], [0.98, 7.96, 10.9], [2.87, 3.22, 10.86], [1.02, 0.77, 10.8], [2.85, 8.67, 10.88], [0.86, 6.0, 10.84], [0.0, 0.0, 12.48], [3.82, 8.04, 12.48], [5.67, 5.35, 12.48], [3.78, 2.62, 12.48], [0.04, 8.54, 12.48], [3.91, 6.12, 12.48], [5.66, 3.35, 12.48], [3.67, 0.67, 12.48], [2.87, 5.33, 14.11], [0.95, 2.71, 14.11], [2.81, 0.02, 14.11], [0.97, 7.96, 14.11], [2.86, 3.21, 14.11], [1.05, 0.78, 14.11], [2.85, 8.68, 14.11], [0.86, 6.0, 14.11], [0.0, 0.0, 15.74], [3.82, 8.04, 15.74], [5.67, 5.35, 15.74], [3.78, 2.62, 15.74], [0.04, 8.54, 15.74], [3.91, 6.12, 15.74], [5.66, 3.35, 15.74], [3.67, 0.67, 15.74], [2.87, 5.33, 17.37], [0.95, 2.71, 17.37], [2.81, 0.02, 17.37], [0.97, 7.96, 17.37], [2.86, 3.21, 17.37], [1.05, 0.78, 17.37], [2.85, 8.68, 17.37], [0.86, 6.0, 17.37], [0.0, 0.0, 19.01], [3.82, 8.04, 19.01], [5.67, 5.35, 19.01], [3.78, 2.62, 19.01], [0.04, 8.54, 19.01], [3.91, 6.12, 19.01], [5.66, 3.35, 19.01], [3.67, 0.67, 19.01], [2.87, 5.33, 20.64], [0.95, 2.71, 20.64], [2.81, 0.02, 20.64], [0.97, 7.96, 20.64], [2.86, 3.21, 20.64], [1.05, 0.78, 20.64], [2.85, 8.68, 20.64], [0.86, 6.0, 20.64], [0.0, 0.0, 22.27], [3.82, 8.04, 22.27], [5.67, 5.35, 22.27], [3.78, 2.62, 22.27], [0.04, 8.54, 22.27], [3.91, 6.12, 22.27], [5.66, 3.35, 22.27], [3.67, 0.67, 22.27], [2.87, 5.33, 23.9], [0.95, 2.71, 23.9], [2.81, 0.02, 23.9], [0.97, 7.96, 23.9], [2.86, 3.21, 23.9], [1.05, 0.78, 23.9], [2.85, 8.68, 23.9], [0.86, 6.0, 23.9], [0.01, 0.01, 25.57], [3.83, 8.05, 25.5], [5.65, 5.34, 25.49], [3.81, 2.6, 25.46], [0.06, 8.55, 25.54], [3.89, 6.12, 25.55], [5.66, 3.34, 25.51], [3.67, 0.66, 25.55], [2.79, 5.33, 27.17], [1.0, 2.69, 27.11], [2.83, 0.05, 27.24], [0.99, 7.94, 27.17], [2.85, 3.24, 27.01], [1.05, 0.78, 27.24], [2.87, 8.69, 27.15], [0.82, 6.0, 27.1], [0.07, 0.19, 29.0], [3.94, 7.94, 28.58], [5.66, 5.33, 28.72], [3.91, 2.69, 28.48], [0.09, 8.38, 28.84], [3.85, 6.01, 28.82], [0.03, 3.39, 28.67], [3.67, 0.82, 28.85], [2.82, 15.93, 7.57], [1.23, 13.22, 7.87], [2.64, 10.59, 7.84], [1.21, 18.54, 7.92], [2.95, 13.89, 7.63], [1.04, 11.44, 7.42], [2.85, 19.41, 7.76], [0.92, 16.76, 7.57], [5.68, 10.68, 9.09], [3.88, 18.7, 9.23], [5.75, 16.03, 9.16], [3.87, 13.32, 9.21], [5.74, 19.24, 9.28], [3.98, 16.77, 9.12], [0.07, 14.01, 9.22], [3.7, 11.37, 9.23], [2.93, 16.01, 10.82], [1.02, 13.37, 10.89], [2.84, 10.68, 10.87], [1.03, 18.62, 10.9], [2.92, 13.88, 10.86], [1.07, 11.43, 10.8], [2.9, 19.33, 10.88], [0.91, 16.66, 10.84], [0.05, 10.67, 12.48], [3.87, 18.71, 12.48], [5.73, 16.02, 12.48], [3.83, 13.29, 12.48], [0.09, 19.21, 12.48], [3.97, 16.78, 12.48], [5.71, 14.01, 12.48], [3.72, 11.33, 12.48], [2.92, 16.0, 14.11], [1.0, 13.38, 14.11], [2.86, 10.69, 14.11], [1.02, 18.62, 14.11], [2.91, 13.87, 14.11], [1.1, 11.45, 14.11], [2.9, 19.34, 14.11], [0.91, 16.67, 14.11], [0.05, 10.67, 15.74], [3.87, 18.71, 15.74], [5.73, 16.02, 15.74], [3.83, 13.29, 15.74], [0.09, 19.21, 15.74], [3.97, 16.78, 15.74], [5.71, 14.01, 15.74], [3.72, 11.33, 15.74], [2.92, 16.0, 17.37], [1.0, 13.38, 17.37], [2.86, 10.69, 17.37], [1.02, 18.62, 17.37], [2.91, 13.87, 17.37], [1.1, 11.45, 17.37], [2.9, 19.34, 17.37], [0.91, 16.67, 17.37], [0.05, 10.67, 19.01], [3.87, 18.71, 19.01], [5.73, 16.02, 19.01], [3.83, 13.29, 19.01], [0.09, 19.21, 19.01], [3.97, 16.78, 19.01], [5.71, 14.01, 19.01], [3.72, 11.33, 19.01], [2.92, 16.0, 20.64], [1.0, 13.38, 20.64], [2.86, 10.69, 20.64], [1.02, 18.62, 20.64], [2.91, 13.87, 20.64], [1.1, 11.45, 20.64], [2.9, 19.34, 20.64], [0.91, 16.67, 20.64], [0.05, 10.67, 22.27], [3.87, 18.71, 22.27], [5.73, 16.02, 22.27], [3.83, 13.29, 22.27], [0.09, 19.21, 22.27], [3.97, 16.78, 22.27], [5.71, 14.01, 22.27], [3.72, 11.33, 22.27], [2.92, 16.0, 23.9], [1.0, 13.38, 23.9], [2.86, 10.69, 23.9], [1.02, 18.62, 23.9], [2.91, 13.87, 23.9], [1.1, 11.45, 23.9], [2.9, 19.34, 23.9], [0.91, 16.67, 23.9], [0.07, 10.69, 25.56], [3.87, 18.72, 25.51], [5.71, 16.01, 25.49], [3.85, 13.3, 25.51], [5.76, 19.23, 25.49], [3.94, 16.77, 25.59], [5.73, 14.01, 25.53], [3.73, 11.34, 25.52], [2.87, 16.02, 27.27], [1.05, 13.37, 27.17], [2.9, 10.71, 27.17], [1.03, 18.71, 27.12], [2.91, 13.91, 27.11], [1.12, 11.43, 27.24], [2.89, 19.37, 27.13], [0.91, 16.77, 27.08], [0.15, 10.56, 28.89], [3.85, 18.71, 28.71], [5.6, 16.1, 28.53], [3.92, 13.41, 28.7], [5.67, 19.33, 28.6], [3.88, 16.74, 29.04], [5.73, 14.16, 28.65], [3.87, 11.47, 28.65], [1.83, 8.81, 40.58], [4.67, 8.81, 40.37], [3.26, 10.94, 39.26], [0.43, 10.94, 39.26], [4.67, 8.81, 37.67], [1.83, 8.8, 37.79], [0.43, 10.94, 36.27], [3.25, 10.94, 36.27], [1.83, 8.78, 34.88], [4.66, 8.74, 34.82], [3.22, 10.93, 33.38], [0.3, 10.93, 33.65], [4.84, 8.82, 31.9], [2.02, 8.69, 32.06], [1.06, 10.99, 31.19], [3.56, 11.0, 30.64], [1.85, 13.08, 40.58], [4.69, 13.08, 40.37], [3.28, 15.21, 39.26], [0.45, 15.21, 39.26], [4.69, 13.07, 37.67], [1.85, 13.07, 37.79], [0.45, 15.2, 36.27], [3.27, 15.21, 36.27], [1.86, 13.1, 34.84], [4.69, 13.13, 34.84], [3.34, 15.24, 33.43], [0.48, 15.27, 33.39], [4.86, 13.08, 31.98], [2.09, 13.25, 31.97], [0.59, 15.07, 30.6], [3.24, 15.16, 30.48], [1.87, 17.35, 40.58], [4.71, 17.34, 40.37], [3.3, 19.48, 39.26], [0.47, 19.47, 39.26], [4.71, 17.34, 37.67], [1.87, 17.34, 37.79], [0.47, 19.47, 36.27], [3.29, 19.47, 36.27], [1.87, 17.34, 34.85], [4.72, 17.34, 34.78], [3.31, 19.45, 33.51], [0.43, 19.45, 33.39], [4.62, 17.28, 31.75], [1.78, 17.27, 31.95], [0.36, 19.44, 30.66], [2.97, 19.48, 30.82], [1.79, 0.28, 40.58], [4.63, 0.28, 40.37], [3.22, 2.41, 39.26], [0.39, 2.41, 39.26], [4.63, 0.27, 37.67], [1.79, 0.27, 37.79], [0.39, 2.4, 36.27], [3.21, 2.41, 36.27], [1.77, 0.27, 34.84], [4.61, 0.28, 34.83], [3.19, 2.45, 33.43], [0.33, 2.39, 33.39], [4.47, 0.27, 31.95], [1.61, 0.3, 32.0], [0.38, 2.43, 30.58], [3.03, 2.32, 30.68], [1.81, 4.55, 40.58], [4.65, 4.54, 40.37], [3.24, 6.68, 39.26], [0.41, 6.68, 39.26], [4.65, 4.54, 37.67], [1.81, 4.54, 37.79], [0.41, 6.67, 36.27], [3.23, 6.67, 36.27], [1.8, 4.54, 34.82], [4.65, 4.53, 34.8], [3.3, 6.65, 33.43], [0.44, 6.62, 33.4], [4.64, 4.53, 31.87], [1.8, 4.54, 31.88], [0.63, 6.77, 30.59], [3.28, 6.72, 30.68]], "relaxed_positions_A": [[2.76, 5.26, 7.57], [1.18, 2.55, 7.87], [2.69, 21.25, 7.84], [1.16, 7.87, 7.92], [2.9, 3.23, 7.63], [0.99, 0.77, 7.42], [2.8, 8.75, 7.76], [0.87, 6.09, 7.57], [5.63, 0.02, 9.09], [3.83, 8.04, 9.23], [5.7, 5.36, 9.16], [3.82, 2.66, 9.21], [5.69, 8.57, 9.28], [3.92, 6.1, 9.12], [0.02, 3.35, 9.22], [3.65, 0.7, 9.23], [2.88, 5.35, 10.82], [0.97, 2.7, 10.89], [2.79, 0.01, 10.87], [0.98, 7.96, 10.9], [2.87, 3.22, 10.86], [1.02, 0.77, 10.8], [2.85, 8.67, 10.88], [0.86, 6.0, 10.84], [0.0, 0.0, 12.48], [3.82, 8.04, 12.48], [5.67, 5.35, 12.48], [3.78, 2.62, 12.48], [0.04, 8.54, 12.48], [3.91, 6.12, 12.48], [5.66, 3.35, 12.48], [3.67, 0.67, 12.48], [2.87, 5.33, 14.11], [0.95, 2.71, 14.11], [2.81, 0.02, 14.11], [0.97, 7.96, 14.11], [2.86, 3.21, 14.11], [1.05, 0.78, 14.11], [2.85, 8.68, 14.11], [0.86, 6.0, 14.11], [0.0, 0.0, 15.74], [3.82, 8.04, 15.74], [5.67, 5.35, 15.74], [3.78, 2.62, 15.74], [0.04, 8.54, 15.74], [3.91, 6.12, 15.74], [5.66, 3.35, 15.74], [3.67, 0.67, 15.74], [2.87, 5.33, 17.37], [0.95, 2.71, 17.37], [2.81, 0.02, 17.37], [0.97, 7.96, 17.37], [2.86, 3.21, 17.37], [1.05, 0.78, 17.37], [2.85, 8.68, 17.37], [0.86, 6.0, 17.37], [0.0, 0.0, 19.01], [3.82, 8.04, 19.01], [5.67, 5.35, 19.01], [3.78, 2.62, 19.01], [0.04, 8.54, 19.01], [3.91, 6.12, 19.01], [5.66, 3.35, 19.01], [3.67, 0.67, 19.01], [2.87, 5.33, 20.64], [0.95, 2.71, 20.64], [2.81, 0.02, 20.64], [0.97, 7.96, 20.64], [2.86, 3.21, 20.64], [1.05, 0.78, 20.64], [2.85, 8.68, 20.64], [0.86, 6.0, 20.64], [0.0, 0.0, 22.27], [3.82, 8.04, 22.27], [5.67, 5.35, 22.27], [3.78, 2.62, 22.27], [0.04, 8.54, 22.27], [3.91, 6.12, 22.27], [5.66, 3.35, 22.27], [3.67, 0.67, 22.27], [2.87, 5.33, 23.9], [0.95, 2.71, 23.9], [2.81, 0.02, 23.9], [0.97, 7.96, 23.9], [2.86, 3.21, 23.9], [1.05, 0.78, 23.9], [2.85, 8.68, 23.9], [0.86, 6.0, 23.9], [0.01, 0.02, 25.58], [3.84, 8.04, 25.5], [5.65, 5.34, 25.5], [3.8, 2.6, 25.46], [0.06, 8.56, 25.53], [3.89, 6.12, 25.56], [5.66, 3.33, 25.5], [3.67, 0.66, 25.55], [2.8, 5.33, 27.18], [1.0, 2.69, 27.11], [2.83, 0.04, 27.24], [0.99, 7.94, 27.16], [2.85, 3.24, 27.02], [1.05, 0.77, 27.25], [2.87, 8.69, 27.14], [0.82, 6.0, 27.11], [0.07, 0.2, 29.02], [3.95, 7.97, 28.59], [5.67, 5.33, 28.73], [3.9, 2.68, 28.5], [0.1, 8.4, 28.82], [3.86, 6.05, 28.8], [0.01, 3.39, 28.64], [3.69, 0.8, 28.8], [2.82, 15.93, 7.57], [1.23, 13.22, 7.87], [2.64, 10.59, 7.84], [1.21, 18.54, 7.92], [2.95, 13.89, 7.63], [1.04, 11.44, 7.42], [2.85, 19.41, 7.76], [0.92, 16.76, 7.57], [5.68, 10.68, 9.09], [3.88, 18.7, 9.23], [5.75, 16.03, 9.16], [3.87, 13.32, 9.21], [5.74, 19.24, 9.28], [3.98, 16.77, 9.12], [0.07, 14.01, 9.22], [3.7, 11.37, 9.23], [2.93, 16.01, 10.82], [1.02, 13.37, 10.89], [2.84, 10.68, 10.87], [1.03, 18.62, 10.9], [2.92, 13.88, 10.86], [1.07, 11.43, 10.8], [2.9, 19.33, 10.88], [0.91, 16.66, 10.84], [0.05, 10.67, 12.48], [3.87, 18.71, 12.48], [5.73, 16.02, 12.48], [3.83, 13.29, 12.48], [0.09, 19.21, 12.48], [3.97, 16.78, 12.48], [5.71, 14.01, 12.48], [3.72, 11.33, 12.48], [2.92, 16.0, 14.11], [1.0, 13.38, 14.11], [2.86, 10.69, 14.11], [1.02, 18.62, 14.11], [2.91, 13.87, 14.11], [1.1, 11.45, 14.11], [2.9, 19.34, 14.11], [0.91, 16.67, 14.11], [0.05, 10.67, 15.74], [3.87, 18.71, 15.74], [5.73, 16.02, 15.74], [3.83, 13.29, 15.74], [0.09, 19.21, 15.74], [3.97, 16.78, 15.74], [5.71, 14.01, 15.74], [3.72, 11.33, 15.74], [2.92, 16.0, 17.37], [1.0, 13.38, 17.37], [2.86, 10.69, 17.37], [1.02, 18.62, 17.37], [2.91, 13.87, 17.37], [1.1, 11.45, 17.37], [2.9, 19.34, 17.37], [0.91, 16.67, 17.37], [0.05, 10.67, 19.01], [3.87, 18.71, 19.01], [5.73, 16.02, 19.01], [3.83, 13.29, 19.01], [0.09, 19.21, 19.01], [3.97, 16.78, 19.01], [5.71, 14.01, 19.01], [3.72, 11.33, 19.01], [2.92, 16.0, 20.64], [1.0, 13.38, 20.64], [2.86, 10.69, 20.64], [1.02, 18.62, 20.64], [2.91, 13.87, 20.64], [1.1, 11.45, 20.64], [2.9, 19.34, 20.64], [0.91, 16.67, 20.64], [0.05, 10.67, 22.27], [3.87, 18.71, 22.27], [5.73, 16.02, 22.27], [3.83, 13.29, 22.27], [0.09, 19.21, 22.27], [3.97, 16.78, 22.27], [5.71, 14.01, 22.27], [3.72, 11.33, 22.27], [2.92, 16.0, 23.9], [1.0, 13.38, 23.9], [2.86, 10.69, 23.9], [1.02, 18.62, 23.9], [2.91, 13.87, 23.9], [1.1, 11.45, 23.9], [2.9, 19.34, 23.9], [0.91, 16.67, 23.9], [0.08, 10.69, 25.58], [3.88, 18.71, 25.51], [5.71, 16.01, 25.5], [3.85, 13.3, 25.51], [5.76, 19.23, 25.49], [3.94, 16.77, 25.59], [5.73, 14.0, 25.53], [3.74, 11.34, 25.51], [2.87, 16.03, 27.27], [1.06, 13.36, 27.18], [2.92, 10.71, 27.15], [1.04, 18.71, 27.11], [2.91, 13.91, 27.11], [1.14, 11.42, 27.25], [2.9, 19.36, 27.12], [0.92, 16.77, 27.08], [0.22, 10.57, 28.95], [3.86, 18.71, 28.73], [5.61, 16.11, 28.53], [3.93, 13.42, 28.71], [5.68, 19.33, 28.59], [3.89, 16.74, 29.01], [5.73, 14.17, 28.63], [3.93, 11.48, 28.6], [1.82, 8.81, 40.58], [4.66, 8.81, 40.36], [3.24, 10.94, 39.26], [0.42, 10.94, 39.25], [4.65, 8.81, 37.66], [1.82, 8.81, 37.78], [0.42, 10.94, 36.27], [3.23, 10.94, 36.27], [1.81, 8.78, 34.9], [4.63, 8.75, 34.81], [3.16, 10.94, 33.35], [0.24, 10.92, 33.66], [4.79, 8.85, 31.89], [1.97, 8.66, 32.11], [1.12, 11.0, 31.27], [3.55, 11.02, 30.54], [1.84, 13.08, 40.58], [4.68, 13.08, 40.36], [3.26, 15.21, 39.26], [0.44, 15.21, 39.25], [4.67, 13.07, 37.66], [1.84, 13.07, 37.78], [0.44, 15.2, 36.27], [3.25, 15.21, 36.27], [1.83, 13.1, 34.86], [4.66, 13.12, 34.84], [3.32, 15.25, 33.43], [0.45, 15.27, 33.39], [4.83, 13.05, 31.99], [2.07, 13.29, 32.01], [0.57, 15.05, 30.62], [3.23, 15.19, 30.49], [1.86, 17.35, 40.58], [4.7, 17.34, 40.36], [3.29, 19.48, 39.26], [0.46, 19.48, 39.25], [4.69, 17.34, 37.66], [1.86, 17.34, 37.78], [0.46, 19.47, 36.27], [3.27, 19.47, 36.27], [1.86, 17.35, 34.87], [4.7, 17.34, 34.79], [3.31, 19.44, 33.51], [0.43, 19.46, 33.39], [4.63, 17.29, 31.8], [1.79, 17.28, 31.99], [0.39, 19.4, 30.63], [3.0, 19.5, 30.84], [1.78, 0.28, 40.58], [4.62, 0.28, 40.36], [3.2, 2.41, 39.26], [0.38, 2.41, 39.25], [4.61, 0.28, 37.66], [1.77, 0.27, 37.78], [0.37, 2.41, 36.27], [3.19, 2.41, 36.27], [1.76, 0.27, 34.86], [4.6, 0.28, 34.83], [3.19, 2.45, 33.44], [0.34, 2.4, 33.39], [4.5, 0.27, 31.98], [1.63, 0.3, 32.02], [0.39, 2.47, 30.57], [3.02, 2.31, 30.71], [1.8, 4.55, 40.58], [4.64, 4.54, 40.36], [3.22, 6.68, 39.26], [0.4, 6.68, 39.25], [4.63, 4.54, 37.66], [1.8, 4.54, 37.78], [0.4, 6.67, 36.27], [3.21, 6.67, 36.27], [1.8, 4.54, 34.84], [4.65, 4.53, 34.8], [3.28, 6.65, 33.43], [0.41, 6.62, 33.4], [4.63, 4.53, 31.92], [1.79, 4.55, 31.91], [0.6, 6.78, 30.59], [3.26, 6.69, 30.67]], "largest_force_eV_per_A": 0.032}, "run_times": ["structure search with the learned potential PET-MAD and D3 (304 atoms): 1,192 s on 16 vCPUs (AMD EPYC).", "r²SCAN+rVV10 potentials and edges of a bulk crystal in our DFT code (8 atoms): 13 s on 16 vCPUs (AMD EPYC).", "HSE06 band edges of a bulk crystal in our DFT code (8 atoms): 9 s on 16 vCPUs (Intel Xeon).", "r²SCAN+rVV10 relaxation of a slab in our DFT code, 3 runs (304 atoms): 1,053 to 1,606 s each on 60 vCPUs (Intel Xeon).", "r²SCAN+rVV10 single point of a slab in our DFT code, 4 runs (224 to 304 atoms): 332 to 635 s each on 60 vCPUs (AMD EPYC, Intel Xeon).", "r²SCAN+rVV10 relaxation of a slab in our DFT code, 4 runs (80 to 224 atoms): 163 to 651 s each on 16 vCPUs (AMD EPYC).", "r²SCAN+rVV10 single point of a slab in our DFT code, 3 runs (80 atoms): 130 to 173 s each on 16 vCPUs (AMD EPYC)."]}